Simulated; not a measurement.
{"formula": "Y7PtBr12", "space_group": "R-3", "property": "band gap", "method": {"name": "HSE06, without phonons or spin–orbit coupling, but for the values that name the coupling", "program": "dft", "known_error": "We have no test on such magnets, and in our tests on 44 magnetic insulators of 3d metals HSE06 missed the measured gap by 0.7 eV on average."}, "notes": ["The least direct gap is taken within one spin.", "HSE06's band edges were sought on its k-mesh, at points where the ground state's bands lie at or near their edges, and where its own levels pointed to a narrower gap. So a place that symmetry doesn't fix is usually taken from those bands, and is only rough.", "That is with the moments along c, and is only an estimate, since a magnet's band edges may be other states in the two methods.", "Coordinates of k are in the reciprocal axes of the conventional cell.", "The remaining notes are on the crystal's structure and ground state.", "r²SCAN+rVV10 can choose the wrong magnetic order, or give one to a crystal that really has none."], "caution": "The crystal's structure or ground state is in some doubt; see the notes after the results.", "structure": {"cell": {"a": 14.623, "c": 9.899}, "sites": [["Y", "3a", 0, 0, 0], ["Y", "18f", 0.0453, 0.167, 0.3427], ["Pt", "3b", 0, 0, 0.5], ["Br", "18f", 0.021, 0.5872, 0.1609], ["Br", "18f", 0.0507, 0.1843, 0.8443]], "relaxed_in": "r²SCAN+rVV10", "starting_structure": "a guess, made by putting other elements into a known structure and scaling its cell"}, "values": {"band_gap_eV": 0.52, "gap_type": "between opposite spins", "valence_top_at": "zone-boundary point k = (0, 1, 0.5)", "conduction_bottom_at": "zone-boundary point k = (0.5, 0.5, 0)", "least_direct_gap_eV": 0.8, "least_direct_gap_at": "near k = (0.41, 0.51, 0.25)", "band_gap_with_spin_orbit_eV": 0.51, "sizes_of_the_largest_moments_within_atomic_spheres_μB": {"Y": 0.31}}, "ground_state": {"method": "r²SCAN+rVV10", "program": "dft", "energy_above_hull_meV_per_atom": 14, "band_gap_eV": 0.19, "band_gap_with_spin_orbit_eV": 0.18, "magnetic_order": "ferromagnetic", "kind_of_order_is_decided_in_this_method": false}, "notes_on_the_results": {"notes": ["The valence top is in the majority spin, and the conduction bottom in the other.", "The gap with spin–orbit coupling is HSE06's, less the 0.01 eV that the coupling takes from the gap in r²SCAN+rVV10 on this structure.", "The coupling changes the ground state's gap by at most a third, and on average narrows its direct gaps by under a third of the least one, so the bands are taken not to be inverted by it.", "The remaining notes are on the crystal's structure and ground state.", "The magnetic order is undecided, since the lowest states are too close to rank with confidence."]}, "run_times": {"this_property": ["HSE06 single point with band energies, 2 runs (20 atoms, 3×3×3 k-mesh, spin-polarised): 2.3 min (bands at 4 k-points) and 4.6 min (bands at 18 k-points) on 16 vCPUs (Intel Xeon).", "PBEsol+U single point (20 atoms, 4 k-points, spin-polarised): 12 s on 4 vCPUs (Intel Xeon).", "HSE06 single point (20 atoms, 3×3×3 k-mesh, spin-polarised): 69 s on 16 vCPUs (Intel Xeon).", "Together these used 2.2 vCPU-hours."]}}